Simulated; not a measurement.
{"formula": "Ba3Sc2MoO9", "space_group": "P-3m1", "property": "infrared spectrum", "method": {"name": "r²SCAN, from the harmonic vibrations at Γ and the Born charges", "program": "dft", "known_error": "In our tests of r²SCAN on 200 measured infrared and Raman lines of 41 crystals, half of the frequencies were within 1.6% and nine in ten within 7%, soft ones worst, but no intensity was compared with a measurement."}, "notes": ["By symmetry, the optical modes are 4A1g + 5Eg, seen in Raman spectra alone; 7A2u + 9Eu, seen in infrared spectra alone; and 2A1u + A2g, seen in neither.", "Only a few kinds of bond are examined in naming a mode's motion, so it may also stretch others.", "The lines are at their harmonic, transverse frequencies. Stability away from Γ wasn't calculated. Intensities are areas, averaged over directions and for a mole of the formula as it's written. A relative one has the largest as 100, and is null where symmetry forbids the line. Brackets give the direction of the field that is absorbed. Only the main shares of the kinetic energy are given.", "The remaining notes are on the crystal's structure and ground state.", "The gap in r²SCAN is typically 20 to 30% too narrow, by our tests."], "structure": {"cell": {"a": 5.819, "c": 7.14}, "sites": [["Ba", "1a", 0, 0, 0], ["Ba", "2d", "1/3", "2/3", 0.326], ["Sc", "2d", "1/3", "2/3", 0.8433], ["Mo", "1b", 0, 0, 0.5], ["O", "3e", 0.5, 0, 0], ["O", "6i", 0.157, 0.843, 0.6545]], "relaxed_in": "r²SCAN", "starting_structure": "a guess, made by putting other elements into another crystal's structure, and relaxing or resizing it with learned potentials"}, "values": {"infrared_active_lines": 16, "strongest_line_cm-1": 218, "its_intensity_km_per_mol": 4072, "total_intensity_km_per_mol": 20510, "highest_polar_longitudinal_frequency_cm-1": 775, "lines": [{"frequency_cm-1": 95, "symmetry": "A2u (∥ c)", "relative_intensity": 1, "raman_active": false, "kinetic_energy": "Ba 96%"}, {"frequency_cm-1": 101, "symmetry": "Eu (⊥ c)", "relative_intensity": 0, "raman_active": false, "kinetic_energy": "Ba 95%"}, {"frequency_cm-1": 102, "symmetry": "A1g", "relative_intensity": null, "raman_active": true, "kinetic_energy": "Ba 96%"}, {"frequency_cm-1": 103, "symmetry": "Eg", "relative_intensity": null, "raman_active": true, "kinetic_energy": "Ba 97%"}, {"frequency_cm-1": 127, "symmetry": "Eu (⊥ c)", "relative_intensity": 58, "raman_active": false, "kinetic_energy": "O 42%, Ba 42%"}, {"frequency_cm-1": 131, "symmetry": "A2u (∥ c)", "relative_intensity": 23, "raman_active": false, "kinetic_energy": "Ba 43%, O 38%"}, {"frequency_cm-1": 140, "symmetry": "A1u", "relative_intensity": null, "raman_active": false, "kinetic_energy": "O 100%"}, {"frequency_cm-1": 150, "symmetry": "Eu (⊥ c)", "relative_intensity": 0, "raman_active": false, "kinetic_energy": "O 80%"}, {"frequency_cm-1": 154, "symmetry": "A2g", "relative_intensity": null, "raman_active": false, "kinetic_energy": "O 100%"}, {"frequency_cm-1": 156, "symmetry": "Eg", "relative_intensity": null, "raman_active": true, "kinetic_energy": "O 97%"}, {"frequency_cm-1": 218, "symmetry": "Eu (⊥ c)", "relative_intensity": 100, "raman_active": false, "kinetic_energy": "O 52%, Sc 42%"}, {"frequency_cm-1": 240, "symmetry": "Eu (⊥ c)", "relative_intensity": 45, "raman_active": false, "kinetic_energy": "O 84%"}, {"frequency_cm-1": 244, "symmetry": "A1u", "relative_intensity": null, "raman_active": false, "kinetic_energy": "O 100%"}, {"frequency_cm-1": 246, "symmetry": "A2u (∥ c)", "relative_intensity": 45, "raman_active": false, "kinetic_energy": "Sc 73%, O 24%", "motion": "stretches Sc–O"}, {"frequency_cm-1": 282, "symmetry": "A2u (∥ c)", "relative_intensity": 45, "raman_active": false, "kinetic_energy": "Mo 49%, O 49%"}, {"frequency_cm-1": 310, "symmetry": "Eu (⊥ c)", "relative_intensity": 32, "raman_active": false, "kinetic_energy": "O 67%, Mo 31%"}, {"frequency_cm-1": 327, "symmetry": "Eg", "relative_intensity": null, "raman_active": true, "kinetic_energy": "Sc 93%", "motion": "stretches Sc–O"}, {"frequency_cm-1": 348, "symmetry": "A1g", "relative_intensity": null, "raman_active": true, "kinetic_energy": "Sc 86%"}, {"frequency_cm-1": 367, "symmetry": "Eu (⊥ c)", "relative_intensity": 5, "raman_active": false, "kinetic_energy": "O 67%, Mo 24%"}, {"frequency_cm-1": 418, "symmetry": "Eg", "relative_intensity": null, "raman_active": true, "kinetic_energy": "O 99%"}, {"frequency_cm-1": 420, "symmetry": "A2u (∥ c)", "relative_intensity": 0, "raman_active": false, "kinetic_energy": "O 82%"}, {"frequency_cm-1": 444, "symmetry": "A1g", "relative_intensity": null, "raman_active": true, "kinetic_energy": "O 89%"}, {"frequency_cm-1": 523, "symmetry": "Eu (⊥ c)", "relative_intensity": 74, "raman_active": false, "kinetic_energy": "O 96%", "motion": "stretches Sc–O"}, {"frequency_cm-1": 529, "symmetry": "Eg", "relative_intensity": null, "raman_active": true, "kinetic_energy": "O 97%", "motion": "stretches Mo–O and Sc–O"}, {"frequency_cm-1": 532, "symmetry": "Eu (⊥ c)", "relative_intensity": 26, "raman_active": false, "kinetic_energy": "O 92%", "motion": "stretches Mo–O and Sc–O"}, {"frequency_cm-1": 542, "symmetry": "A2u (∥ c)", "relative_intensity": 46, "raman_active": false, "kinetic_energy": "O 94%", "motion": "stretches Sc–O and Mo–O"}, {"frequency_cm-1": 773, "symmetry": "A2u (∥ c)", "relative_intensity": 0, "raman_active": false, "kinetic_energy": "O 92%", "motion": "stretches Sc–O"}, {"frequency_cm-1": 781, "symmetry": "A1g", "relative_intensity": null, "raman_active": true, "kinetic_energy": "O 99%", "motion": "stretches Mo–O and Sc–O"}]}, "ground_state": {"method": "r²SCAN", "program": "dft", "energy_above_hull_meV_per_atom": 0, "magnetic_order": "none"}, "notes_on_the_results": {"notes": ["The Born charges, as means over directions and each element's atoms, are 2.75 for Ba, 4.71 for Sc, 7.56 for Mo and −2.80 for O. A line's dipole needn't follow from the mean Born charges, since their principal values run from −4.71 to −1.79 for O."]}, "run_times": {"this_property": ["r²SCAN DFPT Γ-point phonons, permittivity and Born charges with their ground state (15 atoms, 100 k-points, further k-points of its own for the field's response): 21 s on 16 vCPUs (AMD EPYC)."]}}